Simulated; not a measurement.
{"formula": "Sr2ScHO3", "space_group": "P4/nmm", "property": "effective masses", "method": {"name": "r²SCAN without spin–orbit coupling or phonons, as the bare bands' conductivity masses, averaged over each edge's carriers at 300 K", "program": "The DFT code and BoltzTraP2 26.3.1", "known_error": "In our tests against HSE06 with spin–orbit coupling, r²SCAN's mean masses were 8% off for the electrons of 12 semiconductors and 13% off for the holes of nine, which were mostly too light."}, "notes": ["A carrier's mass is the harmonic mean over directions.", "The distance to the next band is the least at one k-point, among the states within 0.1 eV of the edge.", "Values are capped at 50 mₑ. A heavier mass is only rough, and the interpolation's noise can make it far too light.", "Coordinates of k are in the reciprocal axes of the conventional cell.", "The remaining notes are on the crystal's structure and ground state.", "The gap in r²SCAN is typically 20 to 30% too narrow, by our tests."], "values": {"electron_mass_mₑ": 2.8, "electron_masses_by_direction_mₑ": {"in the ab plane": 1.9, "along c": "over 50"}, "electron_density_of_states_mass_mₑ": 6.1, "effective_density_of_conduction_states_at_300_K_per_cm3": 3.7e+20, "conduction_bottom_at": "M", "distance_to_the_next_conduction_band_eV": 0.0, "hole_mass_mₑ": 2.9, "hole_masses_by_direction_mₑ": {"in the ab plane": 2.9, "along c": 2.8}, "hole_density_of_states_mass_mₑ": 5.5, "effective_density_of_valence_states_at_300_K_per_cm3": 3.2e+20, "valence_top_at": "near k = (0.11, 0.11, 0)", "distance_to_the_next_valence_band_eV": 0.29}, "structure": {"origin_choice": 2, "cell": {"a": 4.052, "c": 12.995}, "sites": [["Sr", "2c", 0.25, 0.25, 0.1032], ["Sr", "2c", 0.25, 0.25, 0.3747], ["Sc", "2c", 0.25, 0.25, 0.7651], ["O", "2c", 0.25, 0.25, 0.9184], ["O", "4f", 0.75, 0.25, 0.2585], ["H", "2c", 0.25, 0.25, 0.572]], "relaxed_in": "r²SCAN", "starting_structure": "a guess, made by putting other elements into another crystal's structure, and relaxing or resizing it with learned potentials"}, "ground_state": {"method": "r²SCAN", "program": "dft", "energy_above_hull_meV_per_atom": 0, "magnetic_order": "none"}, "notes_on_the_results": {"notes": ["Electrons, whose edge lies at M: 1.91 mₑ in the ab plane and over 180 along c, with a harmonic mean of 2.84. Their density-of-states mass, with all bands and valleys, is 6.06 mₑ. Two bands meet at the edge, to within 5 meV."]}, "run_times": {"this_property": ["r²SCAN single point with band energies, 2 runs (14 atoms, 50 k-points): 7 s (bands at 2 k-points) and 17 s (bands at 40 k-points) on 4 vCPUs (Intel Xeon).", "r²SCAN single point with band energies, 4 runs (14 atoms, 50 k-points): from 10 s (bands at 174 k-points) to 17 s (bands at 320 k-points) on 16 vCPUs, summing to 49 s.", "BoltzTraP2, band interpolation and Boltzmann transport (14 atoms, 7 bands, 424 irreducible k-points): 5 s on 4 vCPUs (AMD EPYC).", "Together these used 15 vCPU-minutes."]}}